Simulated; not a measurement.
{"series": "Reactions with H2O in the gas: protolysis, by its H–OH, at a precursor's H", "what_changes": "the precursor, which may be a fragment of one or the product of its earlier exchanges, and may never have been made", "about": "These values are gathered from the members' own records, and the series may have further members that aren't given here. A pair of members is compared in the methods that have both. The methods disagree on it if two put it in opposite orders, each by more than any stated margin, and it's otherwise too close to tell if one is within that margin. Signs are counted likewise. A percentage is null where the mean size is within the margin. Agreement between methods doesn't show that they're right.", "quantities": [{"quantity": "the reaction's enthalpy at 298 K, in kJ/mol", "methods_and_checks": ["Single points in def2-TZVPD in PySCF, on ωB97X-D3(BJ) structures (or in a few cases ωB97X-V's) that the learned potential OrbMol-v2 proposed, with harmonic thermal terms. Each is one reaction of free molecules in the gas, which was listed by rule, and the pair may react faster in another way. Against measurements on small molecules, ωB97M-V missed three of our five marks. Its reaction enthalpies are off by 7 kJ/mol on average (8%) in 27 cases with no transition metal, which passed, and by 20 (24%) in 14 with one, which missed. Its 16 rates of abstraction are off threefold on average, which passed. Its 12 other rates are off twentyfold, and their changes between like cases by 106%, which missed. The worst are its only two of transition metals: Ti(NMe2)4 with NH3 is ten million times too slow, for no known reason, and Fe(CO)4 with H2, which changes spin, 20,000 times too fast. Its 20 activation energies are off by 7 kJ/mol (42%), which missed. In that order CCSD(T), which lacks that Ti case, is off by 6%, 16%, elevenfold, eightfold and 21%. Four more cases have no calculated rate. Nearly all the rates are of silanes and germanes, and none is of Mo, W, Ru, Rh or Ir, nor of an exchange between centres, a silylation, an addition to an oxo or a transfer of O."], "members": [{"member": "GeH(OH)3 + H2O → Ge(OH)4 + H2", "ωB97M-V": -36.5, "PW6B95-D3(BJ)": -35.8, "PBE0-D3(BJ)": -31.4, "r²SCAN-D4": -43.1}, {"member": "GeH2(OH)2 + H2O → GeH(OH)3 + H2", "ωB97M-V": -39.8, "PW6B95-D3(BJ)": -39.3, "PBE0-D3(BJ)": -34.3, "r²SCAN-D4": -45.6}, {"member": "GeH3OH + H2O → GeH2(OH)2 + H2", "ωB97M-V": -34.4, "PW6B95-D3(BJ)": -34.6, "PBE0-D3(BJ)": -28.9, "r²SCAN-D4": -39.9}, {"member": "MoHCp2(OH) + H2O → MoCp2(OH)2 + H2 (Cp is cyclopentadienyl, C5H5)", "ωB97M-V": 21.6, "PW6B95-D3(BJ)": 15.8, "PBE0-D3(BJ)": 26.8, "r²SCAN-D4": 3.7}, {"member": "SiH(N(CH3)2)(OH)2 + H2O → Si(N(CH3)2)(OH)3 + H2", "ωB97M-V": -109.3, "PW6B95-D3(BJ)": -107.9, "PBE0-D3(BJ)": -101.5, "r²SCAN-D4": -114.4}, {"member": "SiH2(N(CH3)2)(OH) + H2O → SiH(N(CH3)2)(OH)2 + H2", "ωB97M-V": -108.3, "PW6B95-D3(BJ)": -107.0, "PBE0-D3(BJ)": -100.6, "r²SCAN-D4": -113.8}, {"member": "SiHCl2OH + H2O → SiCl2(OH)2 + H2", "ωB97M-V": -100.1, "PW6B95-D3(BJ)": -98.5, "PBE0-D3(BJ)": -92.9, "r²SCAN-D4": -106.6}, {"member": "SiHI2OH + H2O → SiI2(OH)2 + H2", "ωB97M-V": -97.4, "PW6B95-D3(BJ)": -95.5, "PBE0-D3(BJ)": -89.6, "r²SCAN-D4": -103.5}, {"member": "TaH2Cp2(OH) + H2O → TaHCp2(OH)2 + H2 (Cp is cyclopentadienyl, C5H5)", "note": "Its own record has doubts.", "ωB97M-V": -45.7, "PW6B95-D3(BJ)": -51.0, "PBE0-D3(BJ)": -39.2, "r²SCAN-D4": -60.6}, {"member": "TaHCp2(OH)2 + H2O → TaCp2(OH)3 + H2 (Cp is cyclopentadienyl, C5H5)", "ωB97M-V": -51.7, "PW6B95-D3(BJ)": -41.2, "PBE0-D3(BJ)": -46.1, "r²SCAN-D4": -74.0}, {"member": "WHCp2(OH) + H2O → WCp2(OH)2 + H2 (Cp is cyclopentadienyl, C5H5)", "ωB97M-V": 5.1, "PW6B95-D3(BJ)": 1.2, "PBE0-D3(BJ)": 11.5, "r²SCAN-D4": -9.0}], "agreement": {"margin": 4.0, "all methods": {"on_each_member's_sign": {"agree": 9, "disagree": 1, "too_close_to_tell": 1}, "on_each_pair's_order": {"agree": 49, "disagree": 1, "too_close_to_tell": 5}}, "PW6B95-D3(BJ) against ωB97M-V": {"on_each_member's_sign": {"agree": 10, "disagree": 0, "too_close_to_tell": 1}, "on_each_pair's_order": {"agree": 49, "disagree": 1, "too_close_to_tell": 5}, "mean_difference": 0.245, "mean_absolute_difference_as_percent_of_the_mean_size": 5.1, "mean_absolute_difference_in_changes_between_members_as_percent_of_their_mean_size": 9.1}, "PBE0-D3(BJ) against ωB97M-V": {"on_each_member's_sign": {"agree": 11, "disagree": 0}, "on_each_pair's_order": {"agree": 51, "disagree": 0, "too_close_to_tell": 4}, "mean_difference": 6.39, "mean_absolute_difference_as_percent_of_the_mean_size": 10.8, "mean_absolute_difference_in_changes_between_members_as_percent_of_their_mean_size": 2.4}, "r²SCAN-D4 against ωB97M-V": {"on_each_member's_sign": {"agree": 9, "disagree": 1, "too_close_to_tell": 1}, "on_each_pair's_order": {"agree": 51, "disagree": 0, "too_close_to_tell": 4}, "mean_difference": -10.0, "mean_absolute_difference_as_percent_of_the_mean_size": 17.0, "mean_absolute_difference_in_changes_between_members_as_percent_of_their_mean_size": 12.6}}}, {"quantity": "the enthalpy of the fastest path's highest saddle over the free reactants at 298 K, in kJ/mol", "methods_and_checks": ["Single points in def2-TZVPD in PySCF, on ωB97X-D3(BJ) structures (or in a few cases ωB97X-V's) that the learned potential OrbMol-v2 proposed, with harmonic thermal terms. Each is one reaction of free molecules in the gas, which was listed by rule, and the pair may react faster in another way. Against measurements on small molecules, ωB97M-V missed three of our five marks. Its reaction enthalpies are off by 7 kJ/mol on average (8%) in 27 cases with no transition metal, which passed, and by 20 (24%) in 14 with one, which missed. Its 16 rates of abstraction are off threefold on average, which passed. Its 12 other rates are off twentyfold, and their changes between like cases by 106%, which missed. The worst are its only two of transition metals: Ti(NMe2)4 with NH3 is ten million times too slow, for no known reason, and Fe(CO)4 with H2, which changes spin, 20,000 times too fast. Its 20 activation energies are off by 7 kJ/mol (42%), which missed. In that order CCSD(T), which lacks that Ti case, is off by 6%, 16%, elevenfold, eightfold and 21%. Four more cases have no calculated rate. Nearly all the rates are of silanes and germanes, and none is of Mo, W, Ru, Rh or Ir, nor of an exchange between centres, a silylation, an addition to an oxo or a transfer of O."], "members": [{"member": "GeH(OH)3 + H2O → Ge(OH)4 + H2", "ωB97M-V": 147.6, "PW6B95-D3(BJ)": 147.9, "PBE0-D3(BJ)": 139.5, "r²SCAN-D4": 124.9}, {"member": "GeH2(OH)2 + H2O → GeH(OH)3 + H2", "ωB97M-V": 147.0, "PW6B95-D3(BJ)": 147.8, "PBE0-D3(BJ)": 139.1, "r²SCAN-D4": 128.3}, {"member": "GeH3OH + H2O → GeH2(OH)2 + H2", "ωB97M-V": 156.6, "PW6B95-D3(BJ)": 156.8, "PBE0-D3(BJ)": 148.5, "r²SCAN-D4": 139.9}, {"member": "MoHCp2(OH) + H2O → MoCp2(OH)2 + H2 (Cp is cyclopentadienyl, C5H5)", "ωB97M-V": 190.7, "PW6B95-D3(BJ)": 196.7, "PBE0-D3(BJ)": 183.5, "r²SCAN-D4": 163.2}, {"member": "SiH(N(CH3)2)(OH)2 + H2O → Si(N(CH3)2)(OH)3 + H2", "ωB97M-V": 118.2, "PW6B95-D3(BJ)": 118.4, "PBE0-D3(BJ)": 112.0, "r²SCAN-D4": 105.6}, {"member": "SiH2(N(CH3)2)(OH) + H2O → SiH(N(CH3)2)(OH)2 + H2", "ωB97M-V": 113.5, "PW6B95-D3(BJ)": 112.9, "PBE0-D3(BJ)": 105.9, "r²SCAN-D4": 99.5}, {"member": "SiHCl2OH + H2O → SiCl2(OH)2 + H2", "ωB97M-V": 127.7, "PW6B95-D3(BJ)": 128.5, "PBE0-D3(BJ)": 120.8, "r²SCAN-D4": 114.3}, {"member": "SiHI2OH + H2O → SiI2(OH)2 + H2", "ωB97M-V": 126.2, "PW6B95-D3(BJ)": 126.7, "PBE0-D3(BJ)": 119.1, "r²SCAN-D4": 113.4}, {"member": "TaH2Cp2(OH) + H2O → TaHCp2(OH)2 + H2 (Cp is cyclopentadienyl, C5H5)", "note": "Its own record has doubts.", "ωB97M-V": 92.5, "PW6B95-D3(BJ)": 98.5, "PBE0-D3(BJ)": 87.2, "r²SCAN-D4": 66.7}, {"member": "TaHCp2(OH)2 + H2O → TaCp2(OH)3 + H2 (Cp is cyclopentadienyl, C5H5)", "ωB97M-V": 72.5, "PW6B95-D3(BJ)": 80.8, "PBE0-D3(BJ)": 69.9, "r²SCAN-D4": 45.4}, {"member": "WHCp2(OH) + H2O → WCp2(OH)2 + H2 (Cp is cyclopentadienyl, C5H5)", "ωB97M-V": 185.3, "PW6B95-D3(BJ)": 190.7, "PBE0-D3(BJ)": 181.1, "r²SCAN-D4": 159.3}], "agreement": {"margin": 4.0, "all methods": {"on_each_member's_sign": {"agree": 11, "disagree": 0}, "on_each_pair's_order": {"agree": 52, "disagree": 0, "too_close_to_tell": 3}}, "PW6B95-D3(BJ) against ωB97M-V": {"on_each_member's_sign": {"agree": 11, "disagree": 0}, "on_each_pair's_order": {"agree": 53, "disagree": 0, "too_close_to_tell": 2}, "mean_difference": 2.54, "mean_absolute_difference_as_percent_of_the_mean_size": 2.0, "mean_absolute_difference_in_changes_between_members_as_percent_of_their_mean_size": 8.2}, "PBE0-D3(BJ) against ωB97M-V": {"on_each_member's_sign": {"agree": 11, "disagree": 0}, "on_each_pair's_order": {"agree": 52, "disagree": 0, "too_close_to_tell": 3}, "mean_difference": -6.47, "mean_absolute_difference_as_percent_of_the_mean_size": 4.8, "mean_absolute_difference_in_changes_between_members_as_percent_of_their_mean_size": 4.6}, "r²SCAN-D4 against ωB97M-V": {"on_each_member's_sign": {"agree": 11, "disagree": 0}, "on_each_pair's_order": {"agree": 52, "disagree": 0, "too_close_to_tell": 3}, "mean_difference": -19.8, "mean_absolute_difference_as_percent_of_the_mean_size": 14.7, "mean_absolute_difference_in_changes_between_members_as_percent_of_their_mean_size": 17.0}}}]}